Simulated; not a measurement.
{"property": "ideal shear strength", "host": "CuAl2", "host_structure": "C16", "load": "shear on (1 1 0) along [0 0 1]", "series": ["Ideal strengths of C16 CuAl2", "The ideal strength of C16 crystals in shear on (1 1 0) along [0 0 1]"], "definition": "The crystal's (1 1 0) planes, whose normal is z, are sheared evenly towards [0 0 1], which is x, with its atoms and the other five stresses relaxed. The ideal strength is the first peak of the true stress against the engineering strain, along a path that keeps the cell's periodicity and the symmetry that the load leaves. It is an upper bound for a crystal with no defects, and real ones usually fail far below it.", "method": "r²SCAN, PBEsol and RPBE each relaxed the crystal and followed its own path, in VASP 6.6.1 (a patched build), in a cell of 6 atoms with 1,000 k-points and Methfessel–Paxton smearing of 0.2 eV. All values are from plane waves to 600 eV and the PAW datasets Cu_GW and Al. Stresses were corrected for the basis's Pulay stress. An optimiser of ours relaxed whatever the load's symmetry leaves free, until what was left should change the stress by about 1% or 0.02 GPa, though a point, even the peak, can be some 6% high where the crystal is about to give way. The highest point was then nudged, within that symmetry, and relaxed again more tightly. A fall of under 2% or 0.12 GPa isn't counted as a peak. The peak is the highest calculated point, so its strain can be off by half a step, and its stress can be about 2% low. The runs had no spin. r²SCAN's path was tested near its highest stress, and further back if it was unstable there. The test took the phonons by finite displacements (Phonopy), at the 4 wavevectors of a supercell of 24 atoms with 120 k-points, and long waves in every direction from the elastic constants under that stress. It misses instabilities at other wavevectors, and any that has healed by that strain. Wavevectors are in the conventional cell's reciprocal vectors. A long wave's stiffness isn't given where a phonon at Γ is imaginary. There is no spin–orbit coupling, zero-point motion or temperature.", "known_errors": "On the cases calculated so far, the main method missed its check against published measurements, most of them taken from abstracts or at second hand: a crystal's lowest limit in shear differed from the stress at an indenter's first pop-in by 38% (1.9 GPa) at the median of 22 crystals, and was the higher in 12, and the order was right in 83% of the pairs whose measurements differ by over 30%. In a sample of cases, a finer k-mesh with less smearing moved most peaks by under 1%, but several metals' by up to 7%. Where a curve pauses, the mesh can also decide whether that pause counts as the first peak, and so change the value severalfold. Single points in a second code, our DFT code, on the same structures gave most peak stresses within 2%, and all over 1 GPa within 6%. A metal's first slope is less certain than its peak. ", "doubts": ["Some of these results are doubtful; see the notes after them."], "peak_stress_GPa": {"r2SCAN": 9.05, "PBEsol": 9.43, "RPBE": 7.29}, "agreement": "The methods span 2.14 GPa, or 25% of their mean size.", "strain_at_the_peak_percent": {"r2SCAN": 35.0, "PBEsol": 35.0, "RPBE": 33.8}, "how_the_path_ends": {"r2SCAN, PBEsol and RPBE": "The stress passes through a smooth peak."}, "earlier_instability": "In r²SCAN the path becomes unstable at about 23.2% strain and 7.74 GPa, which is 86% of its highest stress, by a soft phonon at Γ. Beyond that the crystal would leave this path. It may fail there, or turn into a less symmetric form that carries more, which wasn't followed.", "peak_stress_over_modulus_under_this_load_r2SCAN": 0.234, "unstrained_crystal": {"space_group": "I4/mcm (140)", "conventional_cell_to_which_the_indices_refer": {"r2SCAN": {"a_ang": 5.986, "c_ang": 4.807}, "PBEsol": {"a_ang": 5.997, "c_ang": 4.826}, "RPBE": {"a_ang": 6.101, "c_ang": 4.917}}, "modulus_under_this_load_from_the_elastic_constants_r2SCAN_GPa": 39, "the_same_from_a_parabola_through_the_path's_first_three_points_r2SCAN_GPa": 42, "structure_r2SCAN": {"cell_ang": [[2.403, -4.233, 0.0], [2.403, 4.233, 0.0], [-2.403, 0.0, 4.233]], "atoms_ang": ["Cu 1.202 0.000 0.000", "Cu 3.605 0.000 0.000", "Al 0.000 -2.116 3.466", "Al 2.403 2.116 0.766", "Al 0.000 0.766 2.116", "Al 2.403 -0.766 2.116"]}}, "path_r2SCAN": {"columns": ["strain_percent", "stress_GPa", "energy_meV_per_atom", "volume_change_percent", "strain_along_z_percent", "the_Al–Al_bond_that_stretches_most_ang"], "rows": ["0.0 | 0.0 | 0.0 | 0.0 | 0.0 | 2.85", "1.4 | 0.54 | 0.3 | 0.0 | 0.0 | 2.849", "3.5 | 1.19 | 2.0 | 0.1 | 0.2 | 2.85", "7.0 | 1.86 | 6.9 | 0.2 | 0.8 | 2.861", "10.5 | 2.74 | 13.7 | 0.5 | 1.5 | 2.881", "14.0 | 4.61 | 25.1 | 1.0 | 2.1 | 2.919", "17.5 | 6.06 | 41.6 | 1.5 | 2.9 | 2.969", "21.0 | 7.17 | 61.7 | 2.2 | 3.8 | 3.03", "22.8 | 7.71 | 73.2 | 2.6 | 4.3 | 3.064", "24.5 | 7.83 | 84.9 | 3.0 | 4.9 | 3.107", "25.4 | 7.79 | 90.7 | 3.2 | 5.2 | 3.139", "26.2 | 7.87 | 96.6 | 3.4 | 5.5 | 3.165", "28.0 | 8.23 | 108.6 | 3.8 | 6.1 | 3.213", "31.5 | 8.85 | 134.0 | 4.7 | 7.4 | 3.33", "35.0 | 9.05 | 160.1 | 5.7 | 9.0 | 3.489", "36.8 | 8.98 | 172.8 | 6.1 | 9.8 | 3.581", "38.5 | 8.51 | 182.8 | 6.6 | 11.3 | 3.688"]}, "tests_of_stability_r2SCAN": {"columns": ["strain_percent", "lowest_phonon", "stiffness_of_the_softest_long_wave_GPa"], "rows": ["17.5 | 2.70 THz at Γ | 34.1", "22.8 | 0.69 THz at Γ | 20.9", "24.5 | 1.22i THz at Γ | –", "31.5 | 2.68i THz at Γ | –"]}, "path_PBEsol_strain_percent_and_stress_GPa": "0.0 0.0; 1.4 0.53; 3.5 1.2; 7.0 2.02; 10.5 2.82; 14.0 4.5; 17.5 5.93; 21.0 7.05; 24.5 7.89; 25.4 7.94; 26.2 8.0; 28.0 8.27; 31.5 8.96; 35.0 9.43; 38.5 9.3; 42.0 8.88", "path_RPBE_strain_percent_and_stress_GPa": "0.0 0.0; 1.4 0.42; 3.5 0.99; 7.0 1.76; 10.5 2.32; 14.0 3.71; 17.5 4.98; 21.0 5.92; 24.5 6.63; 25.4 6.64; 26.2 6.66; 28.0 6.81; 31.5 7.21; 33.8 7.29; 35.0 7.28; 36.8 7.11; 38.5 6.12", "at_the_highest_stress_r2SCAN": {"space_group": "C2/m (12)", "stresses_xx_yy_zz_yz_xz_xy_GPa_tension_positive": [-0.01, -0.01, -0.01, 0.0, 9.05, 0.0], "bonds_in_the_cell_with_their_lengths_unstrained_and_here_ang": ["1 Al–Al: 2.85 to 3.49", "4 Cu–Al: 2.55 to 3.11", "4 Al–Al: 3.07 to 3.51", "1 Al–Al: 2.70 to 2.84", "4 Cu–Al: 2.55 to 2.64", "2 Cu–Cu: 2.40 to 2.44", "1 Al–Al: 2.70 to 2.72", "2 more sets", "2 Al–Al: 2.85 to 2.77", "4 Cu–Al: 2.55 to 2.44", "4 Al–Al: 3.07 to 2.70"], "structure": {"cell_ang": [[2.438, -4.046, 0.0], [2.438, 4.046, 0.0], [-0.957, 0.0, 4.612]], "atoms_ang": ["Cu 1.219 0.039 0.000", "Cu 3.658 -0.039 0.000", "Al 1.258 -2.023 3.631", "Al 2.662 2.023 0.981", "Al 0.741 0.661 2.306", "Al 3.179 -0.661 2.306"]}}, "notes_on_the_results": {"doubts": ["In r²SCAN the structure changes abruptly, or the stress dips, just past 24.5% strain and 7.83 GPa, so its highest stress may be another form's."]}, "run_times": ["r²SCAN relaxation of the crystal, in VASP (6 atoms): 330 s on 32 vCPUs (AMD EPYC).", "r²SCAN relaxations along the path, in VASP, 2 runs (6 atoms): 966 to 1,315 s each on 32 vCPUs (AMD EPYC).", "r²SCAN phonons and stiffness of the unstrained crystal, in VASP (24 atoms): 1,826 s on 32 vCPUs (Intel Xeon).", "r²SCAN phonons and stiffness of the strained crystal, in VASP, 4 runs (24 atoms): 4,470 to 7,486 s each on 32 vCPUs (AMD EPYC).", "PBEsol relaxation of the crystal, in VASP (6 atoms): 41 s on 32 vCPUs (AMD EPYC).", "PBEsol relaxations along the path, in VASP (6 atoms): 921 s on 32 vCPUs (AMD EPYC).", "RPBE relaxation of the crystal, in VASP (6 atoms): 67 s on 32 vCPUs (AMD EPYC).", "RPBE relaxations along the path, in VASP (6 atoms): 1,071 s on 32 vCPUs (AMD EPYC)."]}